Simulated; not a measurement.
{"material": "P6₄22 TaSi₂(0001) on P2₁ Te₂O₅(10-1)", "family": "metals on semiconductors and insulators", "design": {"substrate": "Te2O5", "film": "TaSi2", "fit": 1}, "method": "One abrupt interface between two stoichiometric slabs in vacuum, at 0 K, with the film strained to the substrate. Indices are on the axes of each space group's standard setting. Each crystal was relaxed beforehand in r²SCAN+rVV10 in VASP. The learned potential PET-MAD ranked its faces and endings, and with D3 chose the arrangement, and but for magnetic metals and some other magnets set the film's thinning and inner displacements and each slab's far face, which DFT holds as they are. r²SCAN+rVV10 in our DFT code (PAW, 480 eV, dipole correction) relaxed up to 6 Å on each side of the interface, and the same atoms of each slab alone, for up to three pairs of endings. The values are those of the pair with the highest work of separation less the cost of its two cuts, which is the potential's less what the bare slabs gain in DFT. Band edges are those of the unstrained bulk crystals in HSE06, plus any spin–orbit shift from r²SCAN in VASP, lined up by the atoms' potentials in each slab's middle, and followed to the interface along any field there.", "check_against_measurements": {"summary": "The barriers were compared with published measurements on 249 pairs, whatever face was measured and with a pair's two barriers related by its measured gap, and were 0.45 eV off for electrons and 0.53 for holes (root mean square), with the largest misses on wide gaps. Their differences between two substrates under one metal beat predicting none, though for electrons only narrowly without the gaps of over 5 eV, but those between two metals on one substrate didn't: they were 0.44 eV off against 0.38, though 70% of those measured at 0.2 eV or more had the right sign. The works were compared with those of 62 pairs, mostly from liquid drops on ceramics or glass and then raised by 28% (the median by which the solid metals' calculated surface energies exceed their liquids' measured surface tensions), and were 0.76 J/m² too high on average, most of all on nitrides, SiC and diamond, and their differences were worse than predicting none (1.04 against 0.54 J/m²). The dipole is unchecked. Where two metals' barriers were calculated to differ by 0.65 eV or more, the measured difference was typically a third of that, so a ranking of metals is the calculation's, and may not hold in real contacts. The 25 electron barriers that were calculated at 0.6 eV or less, with 1.5 eV or more for holes, were 0.5 eV too low on average. About a fifth of the library was added after this comparison: most of its magnets, ordered alloys and semimetals, every crystal of over 24 atoms, and those with Pr, Nd or a noble gas. Eleven electron barriers with those metals, seven of them Cr's, were then 0.77 eV off, or 0.43 without Cr on BN, which was 2.2 eV too low. Three more were stopped unfinished.", "properties": {"electron barrier": {"bar": "missed, with an error in a change of substrate of 0.63 eV, against a bar of 0.40 and 1.31 for predicting no change", "least_change_taken_as_resolved": "0.65 eV"}, "hole barrier": {"bar": "missed, with an error in a change of substrate of 0.80 eV, against a bar of 0.40 and 1.71 for predicting no change", "least_change_taken_as_resolved": "0.8 eV"}}, "failed": {"a barrier's change between two metals on one substrate": "an error of 0.44 eV, against a bar of 0.40 and 0.38 for predicting no change", "work of separation": "an error in a change of 1.04 J/m², against a bar of 0.45 and 0.54 for predicting no change"}}, "known_limit": "Against measurements of liquid metals on crystals with a gap, this method's works of separation did worse than predicting no change. They are those of ideal, clean faces, and can be many times the measured ones, above all on diamond, SiC and nitrides.", "warnings": ["Nothing tests how far the two crystals would react in time, or whether this interface could be grown. Other faces, endings or oxygen contents can give very different values."], "caution": "Some of these results are doubtful; see the notes after them.", "substrate": {"formula": "Te2O5", "space_group": "P2_1", "lattice_lengths_A": [5.371, 4.681, 7.903], "face": "(10-1)", "cells_in_the_ending": 1, "outer_planes_before_relaxing": "O₂, Te₂ at 0.9 Å, O₂ at 1.5 Å, O at 1.9 Å", "on_the_relaxed_bare_face": "each element's outermost atom lies at a depth of 0.0 Å for O and 1.1 Å for Te", "hse06_gap_eV": 3.33, "r2scan_rvv10_gap_without_spin_orbit_coupling_eV": 2.56, "spin_orbit_coupling_included": true, "bare_ionisation_energy_eV": 8.47, "bare_electron_affinity_eV": 5.14}, "film": {"formula": "TaSi2", "space_group": "P6_422", "lattice_lengths_A": [4.767, 4.767, 6.553], "face": "(0001)", "cells_in_the_ending": 1, "outer_planes_before_relaxing": "TaSi₂, TaSi₂ at 2.2 Å", "on_the_relaxed_bare_face": "each element's outermost atom lies at a depth of 0.0 Å for Si and 0.2 Å for Ta", "note": "The lattice lengths are the unstrained crystal's, and the bare levels the strained film's.", "bare_work_function_eV": 4.29}, "fit": "2 cells of TaSi₂(0001) on 1 of Te₂O₅(10-1), with [11-20] along [010], in 38.9 Å² and 92 atoms; the film is strained by +0.7% and −1.8% in the plane and +0.4% along its normal", "values": {"electron_barrier_eV": 0.06, "hole_barrier_eV": 3.27, "work_of_separation_J_per_m2": 3.03, "shortest_distance_across_A": 1.65, "interface_dipole_eV": -0.91}, "standard_errors": {"electron_barrier_eV": 0.2, "hole_barrier_eV": 0.2, "interface_dipole_eV": 0.2}, "definitions": {"electron_barrier_eV": "The substrate's conduction edge less the Fermi level.", "hole_barrier_eV": "The Fermi level less the substrate's valence edge.", "work_of_separation_J_per_m2": "The energy to part the interface into two relaxed slabs, with the film still strained.", "shortest_distance_across_A": "The shortest distance between an atom of the substrate and one of the film.", "interface_dipole_eV": "How far joining raises the film's levels against the substrate's, from where a common vacuum level puts them.", "standard_errors": "Rough allowances for tied endings, a field in a slab, charge in r²SCAN's bands or a semimetal's gap on the k-mesh. They aren't statistical, and leave out the method's own error."}, "search": ["the learned potential PET-MAD, with D3's dispersion, relaxed 32 placings, and has a work of separation of 3.33 J/m² for this one", "Te₂O₅ ends, before relaxing and in one cell of its face, in O₂, Te₂ at 0.9 Å, O₂ at 1.5 Å, O at 1.9 Å", "TaSi₂ ends, before relaxing and in one cell of its face, in TaSi₂, TaSi₂ at 2.2 Å", "TaSi₂ is chiral, and the search may have laid it in either hand"], "other_endings": [], "bonding": "shortest distance across 1.65 Å (Si–O, the film's atom first); contacts within 1.17 times their covalent radii and 0.7 Å of both atoms' shortest: Si–O 2.6 per nm² at 1.65 Å, Ta–O 7.7 per nm² at 2.04–2.17 Å", "structure": {"cell_A": [[4.681, 0.0, 0.0], [0.0, 8.311, 0.0], [0.0, 0.0, 46.08]], "symbols": "O O Te Te O O O O O O Te Te O O O O Te Te O O O O O O Te Te O O O O Te Te O O O O O O Te Te O O O O Te Te O O O O O O Te Te O O Ta Si Si Ta Si Si Ta Si Si Ta Si Si Ta Si Si Ta Si Si Ta Si Si Ta Si Si Ta Si Si Ta Si Si Ta Si Si Ta Si Si", "substrate_atoms": 56, "positions_from_the_learned_potential_A": [[3.31, 6.88, 7.35], [3.76, 1.36, 6.84], [4.58, 5.4, 7.95], [4.17, 0.16, 8.09], [1.59, 4.6, 8.6], [0.83, 7.08, 8.39], [0.82, 1.36, 8.92], [3.15, 0.05, 9.7], [2.86, 2.75, 9.89], [3.94, 5.28, 9.8], [1.85, 1.22, 10.53], [2.27, 4.51, 10.45], [0.98, 8.0, 11.17], [0.74, 2.59, 11.39], [3.05, 1.17, 12.08], [3.36, 4.06, 12.24], [0.01, 7.54, 12.93], [4.18, 2.54, 12.96], [1.65, 6.9, 13.55], [0.44, 0.98, 13.55], [0.71, 3.64, 13.92], [3.05, 2.31, 14.5], [2.78, 4.97, 14.87], [3.99, 7.37, 14.88], [1.84, 3.42, 15.47], [2.35, 6.72, 15.5], [0.98, 1.9, 16.12], [0.72, 4.74, 16.37], [3.06, 3.34, 16.99], [3.33, 6.19, 17.23], [0.01, 1.36, 17.85], [4.18, 4.67, 17.88], [1.65, 0.72, 18.48], [0.44, 3.12, 18.48], [0.71, 5.78, 18.85], [3.05, 4.44, 19.43], [2.78, 7.1, 19.8], [3.99, 1.19, 19.8], [1.84, 5.55, 20.4], [2.35, 0.55, 20.43], [0.99, 3.99, 21.1], [0.72, 6.89, 21.34], [3.06, 5.41, 21.95], [3.19, 8.3, 22.3], [0.19, 3.45, 22.85], [4.14, 6.77, 22.83], [1.87, 2.9, 23.59], [0.51, 5.26, 23.48], [0.57, 7.96, 23.96], [2.98, 6.42, 24.45], [2.38, 1.92, 26.23], [4.26, 3.31, 24.89], [1.8, 7.61, 25.39], [2.47, 3.62, 25.42], [0.79, 6.23, 26.25], [4.54, 0.81, 27.05], [0.75, 1.83, 39.13], [3.06, 0.47, 39.24], [3.12, 3.2, 39.24], [1.92, 3.9, 37.03], [1.92, 1.06, 37.02], [4.25, 2.59, 37.02], [3.08, 1.83, 34.85], [0.79, 0.41, 34.86], [0.69, 3.24, 34.86], [0.75, 1.82, 32.67], [3.04, 0.4, 32.68], [3.14, 3.25, 32.7], [1.92, 3.9, 30.56], [1.96, 1.09, 30.5], [4.24, 2.55, 30.47], [3.1, 1.81, 28.16], [0.85, 0.41, 28.33], [0.73, 3.27, 28.4], [3.09, 5.98, 39.13], [0.71, 4.63, 39.24], [0.78, 7.35, 39.24], [4.26, 8.06, 37.03], [4.26, 5.22, 37.02], [1.91, 6.74, 37.02], [0.74, 5.98, 34.85], [3.13, 4.57, 34.86], [3.04, 7.4, 34.86], [3.08, 5.99, 32.68], [0.69, 4.56, 32.7], [0.79, 7.41, 32.68], [4.26, 8.05, 30.49], [4.26, 5.19, 30.49], [1.88, 6.71, 30.5], [0.75, 5.95, 28.23], [3.09, 4.57, 28.3], [3.04, 7.23, 28.4]], "relaxed_positions_A": [[3.31, 6.88, 7.35], [3.76, 1.36, 6.84], [4.58, 5.4, 7.95], [4.17, 0.16, 8.09], [1.59, 4.6, 8.6], [0.83, 7.08, 8.39], [0.82, 1.36, 8.92], [3.15, 0.05, 9.7], [2.86, 2.75, 9.89], [3.94, 5.28, 9.8], [1.85, 1.22, 10.53], [2.27, 4.51, 10.45], [0.98, 8.0, 11.17], [0.74, 2.59, 11.39], [3.05, 1.17, 12.08], [3.36, 4.06, 12.24], [0.01, 7.54, 12.93], [4.18, 2.54, 12.96], [1.65, 6.9, 13.55], [0.44, 0.98, 13.55], [0.71, 3.64, 13.92], [3.05, 2.31, 14.5], [2.78, 4.97, 14.87], [3.99, 7.37, 14.88], [1.84, 3.42, 15.47], [2.35, 6.72, 15.5], [0.98, 1.9, 16.12], [0.72, 4.74, 16.37], [3.06, 3.34, 16.99], [3.33, 6.19, 17.23], [0.01, 1.36, 17.85], [4.18, 4.67, 17.88], [1.65, 0.72, 18.48], [0.44, 3.12, 18.48], [0.71, 5.78, 18.85], [3.05, 4.44, 19.43], [2.78, 7.1, 19.8], [3.99, 1.19, 19.8], [1.84, 5.55, 20.4], [2.35, 0.55, 20.43], [1.0, 4.01, 21.05], [0.72, 6.89, 21.31], [3.07, 5.44, 21.91], [3.24, 8.31, 22.24], [0.22, 3.43, 22.86], [4.15, 6.77, 22.82], [1.91, 2.89, 23.49], [0.5, 5.26, 23.42], [0.58, 7.92, 23.9], [2.98, 6.45, 24.38], [2.48, 1.84, 26.07], [4.32, 3.31, 24.84], [1.81, 7.63, 25.37], [2.53, 3.6, 25.43], [0.85, 6.21, 26.17], [4.62, 0.7, 26.96], [0.81, 1.79, 39.1], [3.12, 0.44, 39.2], [3.18, 3.16, 39.2], [1.98, 3.87, 36.99], [1.98, 1.03, 36.99], [4.32, 2.55, 36.99], [3.15, 1.79, 34.81], [0.85, 0.38, 34.82], [0.76, 3.21, 34.82], [0.82, 1.79, 32.63], [3.1, 0.35, 32.63], [3.22, 3.22, 32.64], [2.0, 3.87, 30.48], [2.05, 1.08, 30.44], [4.33, 2.53, 30.39], [3.11, 1.81, 28.05], [0.89, 0.53, 28.3], [0.83, 3.27, 28.28], [3.15, 5.95, 39.1], [0.78, 4.59, 39.2], [0.84, 7.32, 39.2], [4.32, 8.02, 36.99], [4.32, 5.18, 36.99], [1.98, 6.71, 36.99], [0.81, 5.95, 34.81], [3.19, 4.53, 34.82], [3.1, 7.36, 34.82], [3.14, 5.95, 32.65], [0.75, 4.52, 32.64], [0.86, 7.39, 32.63], [4.33, 8.02, 30.41], [4.32, 5.2, 30.44], [1.95, 6.66, 30.43], [0.8, 5.92, 28.18], [3.12, 4.52, 28.19], [3.08, 7.18, 28.3]], "largest_force_eV_per_A": 0.092}, "notes_on_the_results": {"warnings": ["The Fermi level has reached r²SCAN's own conduction band, whose carriers hold it back, so the barriers are less sure. The edges are read just behind the relaxed atoms.", "The joined cell has rearranged, moving an atom of O in Te₂O₅ by 1.7 Å, and another search could end elsewhere.", "The crystals have begun to react or mix, and the values include that. These atoms have lost at least half of their shortest bonds to their own crystal, and are bonded to the other: 1 O of Te₂O₅ (from Te to Ta) and 1 O of Te₂O₅ (from Te to Si)."]}, "run_times": ["structure search with the learned potential PET-MAD and D3 (92 atoms): 231 s on 16 vCPUs (AMD EPYC).", "r²SCAN+rVV10 potentials and edges of a bulk crystal in our DFT code (14 atoms): 13 s on 16 vCPUs (AMD EPYC).", "HSE06 band edges of a bulk crystal in our DFT code (14 atoms): 17 s on 16 vCPUs (AMD EPYC).", "r²SCAN+rVV10 relaxation of a slab in our DFT code, 3 runs (36 to 92 atoms): 41 to 465 s each on 16 vCPUs (Intel Xeon).", "r²SCAN+rVV10 single point of a slab in our DFT code, 3 runs (36 to 92 atoms): 33 to 134 s each on 16 vCPUs (Intel Xeon)."]}